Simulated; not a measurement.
{"material": "Fm-3m Rb₂Se(110) on Pnma Bi₂S₃(100)", "family": "junctions of semiconductors and insulators", "design": {"substrate": "Bi2S3", "film": "Rb2Se", "fit": 1}, "method": "One abrupt interface between two stoichiometric slabs in vacuum, at 0 K, with the film strained to the substrate. Indices are on the axes of each space group's standard setting. Each crystal was relaxed beforehand in r²SCAN+rVV10 in VASP. The learned potential PET-MAD ranked its faces and endings, and with D3 chose the arrangement, and but for magnetic metals and some other magnets set the film's thinning and inner displacements and each slab's far face, which DFT holds as they are. r²SCAN+rVV10 in our DFT code (PAW, 480 eV, dipole correction) relaxed up to 6 Å on each side of the interface, and the same atoms of each slab alone, for up to three pairs of endings. The values are those of the pair with the highest work of separation less the cost of its two cuts, which is the potential's less what the bare slabs gain in DFT. Band edges are those of the unstrained bulk crystals in HSE06, plus any spin–orbit shift, lined up by the atoms' potentials in each slab's middle, and followed to the interface along any field there. The spin–orbit shifts of Bi₂S₃ are HSE06's own, on that build. They're how far the whole zone's edges move, against the mean potential, when the coupling is turned on. The spin–orbit shifts of Rb₂Se are from r²SCAN in VASP.", "check_against_measurements": {"summary": "The valence offsets were compared with published measurements on 103 pairs, whatever face was measured, and the conduction offsets on 40, many of them derived from measured gaps. They were 0.91 and 0.93 eV off (root mean square). Half of the valence offsets were within 0.38 eV, but 19 missed by over 1 eV, and the worst by 3.9 eV. Sorted afterwards, those with a face that is said to be made neutral by a partly filled plane, or with a warning of a field, did no better than predicting no change, and those with a gap of over 6 eV were about 1.2 eV off. The work and the dipole are unchecked. About a fifth of the library was added after this comparison: most of its magnets, ordered alloys and semimetals, every crystal of over 24 atoms, and those with Pr, Nd or a noble gas.", "properties": {"valence offset": {"bar": "missed, with a mean error in a change of 0.92 eV, against a bar of 0.35 and 1.76 for predicting no change", "least_change_taken_as_resolved": "0.95 eV"}, "conduction offset": {"bar": "missed, with a mean error in a change of 0.70 eV, against a bar of 0.35 and 1.42 for predicting no change", "least_change_taken_as_resolved": "0.95 eV"}}}, "known_limit": "Our DFT code often warns that a k-mesh, which is shifted off Γ, lacks the crystal's symmetry. For 107 bulk crystals with that warning, the HSE06 gaps were within 0.1 eV of VASP's. Its effect on the slabs is untested.", "warnings": ["Nothing tests how far the two crystals would react in time, or whether this interface could be grown. Other faces, endings or oxygen contents can give very different values."], "caution": "Some of these results are doubtful; see the notes after them.", "substrate": {"formula": "Bi2S3", "space_group": "Pnma", "lattice_lengths_A": [11.379, 3.986, 11.102], "face": "(100)", "cells_in_the_ending": 1, "outer_planes_before_relaxing": "S, Bi at 0.6 Å, S at 1.0 Å, S at 1.9 Å", "on_the_relaxed_bare_face": "each element's outermost atom lies at a depth of 0.0 Å for S and 0.8 Å for Bi", "hse06_gap_eV": 1.47, "r2scan_rvv10_gap_without_spin_orbit_coupling_eV": 1.64, "spin_orbit_coupling_included": true, "bare_ionisation_energy_eV": 6.13, "bare_electron_affinity_eV": 4.66}, "film": {"formula": "Rb2Se", "space_group": "Fm-3m", "lattice_lengths_A": [7.993, 7.993, 7.993], "face": "(110)", "cells_in_the_ending": 1, "outer_planes_before_relaxing": "Rb₂Se, Rb₂Se at 2.8 Å", "on_the_relaxed_bare_face": "each element's outermost atom lies at a depth of 0.0 Å for Rb and 0.2 Å for Se", "note": "The lattice lengths are the unstrained crystal's, and the bare levels the strained film's.", "hse06_gap_eV": 2.63, "r2scan_rvv10_gap_without_spin_orbit_coupling_eV": 2.12, "spin_orbit_coupling_included": true, "bare_ionisation_energy_eV": 4.02, "bare_electron_affinity_eV": 1.39}, "fit": "2 cells of Rb₂Se(110) on 2 of Bi₂S₃(100), with [001] along [010], in 88.5 Å² and 122 atoms; the film is strained by −0.2% and −1.8% in the plane and +1.0% along its normal", "values": {"valence_offset_eV": 0.8, "conduction_offset_eV": 1.96, "work_of_separation_J_per_m2": 0.45, "shortest_distance_across_A": 2.76, "interface_dipole_eV": -1.32, "alignment": "staggered (type II), with the lower conduction edge in Bi₂S₃ and the higher valence edge in Rb₂Se"}, "standard_errors": {}, "definitions": {"valence_offset_eV": "The film's valence edge less the substrate's.", "conduction_offset_eV": "The film's conduction edge less the substrate's.", "work_of_separation_J_per_m2": "The energy to part the interface into two relaxed slabs, with the film still strained.", "shortest_distance_across_A": "The shortest distance between an atom of the substrate and one of the film.", "interface_dipole_eV": "How far joining raises the film's levels against the substrate's, from where a common vacuum level puts them."}, "search": ["the learned potential PET-MAD, with D3's dispersion, relaxed 32 placings, and has a work of separation of 0.53 J/m² for this one", "Bi₂S₃ ends, before relaxing and in one cell of its face, in S, Bi at 0.6 Å, S at 1.0 Å, S at 1.9 Å", "Rb₂Se ends, before relaxing and in one cell of its face, in Rb₂Se, Rb₂Se at 2.8 Å"], "other_endings": [], "bonding": "shortest distance across 2.76 Å (Se–Bi, the film's atom first); contacts within 1.17 times their covalent radii and 0.7 Å of both atoms' shortest: Se–Bi 1.1 per nm² at 2.76 Å, Rb–S 5.6 per nm² at 3.23–3.39 Å, Rb–Bi 1.1 per nm² at 4.23 Å", "structure": {"cell_A": [[7.972, 0.0, 0.0], [0.0, 11.102, 0.0], [0.0, 0.0, 56.0]], "symbols": "S Bi S S Bi Bi S S Bi S S Bi S S Bi Bi S S Bi S S Bi S S Bi Bi S S Bi S S Bi S S Bi Bi S S Bi S S Bi S S Bi Bi S S Bi S S Bi S S Bi Bi S S Bi S S Bi S S Bi Bi S S Bi S S Bi S S Bi Bi S S Bi S Rb Rb Se Rb Rb Se Rb Rb Se Rb Rb Se Rb Rb Se Rb Rb Se Rb Rb Se Rb Rb Se Rb Rb Se Rb Rb Se Rb Rb Se Rb Rb Se Rb Rb Se Rb Rb Se", "substrate_atoms": 80, "positions_from_the_learned_potential_A": [[0.99, 2.11, 7.3], [2.98, 0.49, 8.06], [2.98, 5.05, 8.26], [0.99, 9.66, 9.28], [0.99, 3.84, 9.47], [2.98, 7.55, 10.04], [2.98, 1.47, 10.4], [0.99, 6.19, 11.23], [0.99, 10.81, 11.63], [2.98, 9.01, 12.28], [1.0, 3.41, 13.09], [2.99, 5.19, 13.7], [2.99, 0.63, 14.14], [1.0, 6.98, 14.97], [1.0, 1.94, 15.36], [2.99, 9.17, 15.69], [2.99, 4.12, 16.08], [1.0, 10.47, 16.92], [1.0, 5.91, 17.35], [2.99, 7.69, 17.97], [1.0, 2.14, 18.78], [2.99, 0.36, 19.39], [2.99, 4.92, 19.83], [1.0, 9.67, 20.66], [1.0, 3.62, 21.05], [2.99, 7.49, 21.38], [2.99, 1.43, 21.77], [1.0, 6.18, 22.61], [1.0, 10.74, 23.04], [2.99, 8.96, 23.66], [1.28, 3.56, 24.52], [3.3, 5.35, 25.15], [3.2, 0.66, 25.54], [1.19, 7.13, 26.34], [1.2, 2.06, 26.67], [3.23, 9.46, 27.21], [3.26, 4.14, 27.59], [1.29, 10.59, 28.54], [1.12, 5.88, 28.92], [3.25, 7.61, 29.43], [4.98, 2.11, 7.3], [6.97, 0.49, 8.06], [6.97, 5.05, 8.26], [4.98, 9.66, 9.28], [4.97, 3.84, 9.47], [6.97, 7.55, 10.04], [6.97, 1.47, 10.4], [4.98, 6.19, 11.23], [4.98, 10.81, 11.63], [6.97, 9.01, 12.28], [4.98, 3.41, 13.09], [6.98, 5.19, 13.7], [6.98, 0.63, 14.14], [4.98, 6.98, 14.97], [4.98, 1.94, 15.36], [6.98, 9.17, 15.69], [6.98, 4.12, 16.08], [4.98, 10.47, 16.92], [4.98, 5.91, 17.35], [6.98, 7.69, 17.97], [4.98, 2.14, 18.78], [6.98, 0.36, 19.39], [6.98, 4.92, 19.83], [4.98, 9.67, 20.66], [4.98, 3.62, 21.05], [6.98, 7.49, 21.38], [6.98, 1.43, 21.77], [4.98, 6.18, 22.61], [4.98, 10.74, 23.04], [6.98, 8.96, 23.66], [5.2, 3.55, 24.47], [7.39, 5.48, 25.16], [7.23, 0.7, 25.52], [5.25, 7.08, 26.39], [5.21, 2.1, 26.62], [7.28, 9.37, 27.26], [7.22, 4.13, 27.52], [5.18, 10.67, 28.5], [5.2, 5.99, 28.69], [7.2, 7.73, 29.38], [1.89, 2.82, 48.69], [6.05, 2.83, 48.7], [7.96, 0.05, 48.48], [5.98, 0.04, 45.75], [1.98, 0.04, 45.75], [3.97, 2.82, 45.91], [2.01, 2.81, 42.95], [5.95, 2.81, 42.95], [7.97, 0.04, 42.95], [5.99, 0.04, 40.09], [1.96, 0.04, 40.09], [3.98, 2.81, 40.09], [2.01, 2.81, 37.24], [5.95, 2.81, 37.24], [7.97, 0.04, 37.24], [5.86, 0.06, 34.64], [2.02, 0.14, 34.53], [4.06, 2.83, 34.22], [2.13, 2.2, 31.02], [6.01, 2.61, 31.04], [7.81, 0.21, 32.11], [1.89, 8.37, 48.69], [6.05, 8.38, 48.7], [7.96, 5.6, 48.48], [5.98, 5.59, 45.75], [1.98, 5.59, 45.75], [3.97, 8.37, 45.91], [2.01, 8.36, 42.95], [5.95, 8.36, 42.95], [7.97, 5.59, 42.95], [5.99, 5.59, 40.09], [1.96, 5.59, 40.09], [3.98, 8.36, 40.09], [2.01, 8.36, 37.24], [5.95, 8.36, 37.24], [7.97, 5.59, 37.24], [6.04, 5.61, 34.16], [2.07, 5.45, 34.33], [3.9, 8.32, 34.46], [1.36, 8.46, 31.87], [5.28, 9.27, 31.49], [0.32, 5.06, 31.48]], "relaxed_positions_A": [[0.99, 2.11, 7.3], [2.98, 0.49, 8.06], [2.98, 5.05, 8.26], [0.99, 9.66, 9.28], [0.99, 3.84, 9.47], [2.98, 7.55, 10.04], [2.98, 1.47, 10.4], [0.99, 6.19, 11.23], [0.99, 10.81, 11.63], [2.98, 9.01, 12.28], [1.0, 3.41, 13.09], [2.99, 5.19, 13.7], [2.99, 0.63, 14.14], [1.0, 6.98, 14.97], [1.0, 1.94, 15.36], [2.99, 9.17, 15.69], [2.99, 4.12, 16.08], [1.0, 10.47, 16.92], [1.0, 5.91, 17.35], [2.99, 7.69, 17.97], [1.0, 2.14, 18.78], [2.99, 0.36, 19.39], [2.99, 4.92, 19.83], [1.0, 9.67, 20.66], [1.0, 3.62, 21.05], [2.99, 7.49, 21.38], [2.99, 1.43, 21.77], [1.0, 6.18, 22.61], [1.0, 10.74, 23.04], [2.99, 8.96, 23.66], [1.25, 3.55, 24.51], [3.26, 5.34, 25.18], [3.18, 0.64, 25.51], [1.17, 7.12, 26.31], [1.18, 2.04, 26.66], [3.2, 9.43, 27.24], [3.25, 4.12, 27.59], [1.26, 10.61, 28.54], [1.09, 5.89, 28.94], [3.23, 7.65, 29.44], [4.98, 2.11, 7.3], [6.97, 0.49, 8.06], [6.97, 5.05, 8.26], [4.98, 9.66, 9.28], [4.97, 3.84, 9.47], [6.97, 7.55, 10.04], [6.97, 1.47, 10.4], [4.98, 6.19, 11.23], [4.98, 10.81, 11.63], [6.97, 9.01, 12.28], [4.98, 3.41, 13.09], [6.98, 5.19, 13.7], [6.98, 0.63, 14.14], [4.98, 6.98, 14.97], [4.98, 1.94, 15.36], [6.98, 9.17, 15.69], [6.98, 4.12, 16.08], [4.98, 10.47, 16.92], [4.98, 5.91, 17.35], [6.98, 7.69, 17.97], [4.98, 2.14, 18.78], [6.98, 0.36, 19.39], [6.98, 4.92, 19.83], [4.98, 9.67, 20.66], [4.98, 3.62, 21.05], [6.98, 7.49, 21.38], [6.98, 1.43, 21.77], [4.98, 6.18, 22.61], [4.98, 10.74, 23.04], [6.98, 8.96, 23.66], [5.18, 3.54, 24.45], [7.36, 5.46, 25.18], [7.22, 0.68, 25.49], [5.23, 7.06, 26.4], [5.18, 2.08, 26.59], [7.25, 9.37, 27.27], [7.21, 4.13, 27.53], [5.18, 10.69, 28.46], [5.19, 6.02, 28.72], [7.18, 7.75, 29.41], [1.89, 2.82, 48.69], [6.05, 2.83, 48.7], [7.96, 0.05, 48.48], [5.98, 0.04, 45.75], [1.98, 0.04, 45.76], [3.98, 2.82, 45.91], [2.01, 2.82, 42.95], [5.95, 2.82, 42.95], [7.97, 0.04, 42.95], [6.0, 0.04, 40.09], [1.97, 0.04, 40.09], [3.99, 2.81, 40.1], [2.01, 2.82, 37.24], [5.95, 2.82, 37.24], [7.97, 0.04, 37.24], [5.89, 0.07, 34.65], [2.02, 0.14, 34.55], [4.07, 2.83, 34.17], [2.18, 2.21, 31.08], [6.01, 2.62, 31.09], [7.85, 0.19, 32.08], [1.89, 8.37, 48.69], [6.05, 8.38, 48.7], [7.96, 5.6, 48.48], [5.98, 5.59, 45.75], [1.98, 5.59, 45.76], [3.98, 8.37, 45.91], [2.01, 8.37, 42.95], [5.95, 8.37, 42.95], [7.97, 5.59, 42.95], [6.0, 5.59, 40.09], [1.97, 5.59, 40.09], [3.99, 8.36, 40.1], [2.01, 8.37, 37.24], [5.95, 8.37, 37.24], [7.97, 5.59, 37.24], [6.05, 5.6, 34.18], [2.06, 5.44, 34.37], [3.91, 8.32, 34.43], [1.35, 8.42, 31.95], [5.25, 9.34, 31.47], [0.35, 5.05, 31.46]], "largest_force_eV_per_A": 0.029}, "notes_on_the_results": {"warnings": ["The joined cell has rearranged, moving an atom of Rb in Rb₂Se by 1.2 Å, and another search could end elsewhere.", "The comparison with measurements had no search of the whole zone, and took every spin–orbit shift from r²SCAN, so it doesn't test how the edges of Bi₂S₃ are found here."]}, "run_times": ["structure search with the learned potential PET-MAD and D3 (122 atoms): 293 s on 16 vCPUs (AMD EPYC).", "r²SCAN+rVV10 potentials and edges of a bulk crystal in our DFT code, 2 runs (3 to 20 atoms): 5 to 10 s each on 16 vCPUs (AMD EPYC, Intel Xeon).", "HSE06 band edges of a bulk crystal in our DFT code (20 atoms): 10 s on 60 vCPUs (AMD EPYC).", "HSE06 band edges of a bulk crystal in our DFT code (3 atoms): 5 s on 16 vCPUs (AMD EPYC).", "r²SCAN+rVV10 relaxation of a slab in our DFT code, 3 runs (42 to 122 atoms): 24 to 213 s each on 16 vCPUs (AMD EPYC).", "r²SCAN+rVV10 single point of a slab in our DFT code, 3 runs (42 to 122 atoms): 24 to 248 s each on 16 vCPUs (AMD EPYC).", "HSE06 band edges of Bi₂S₃, at listed points and over the zone, in our DFT code (20 atoms): 26 s on 16 vCPUs (AMD EPYC).", "HSE06 band edges of Bi₂S₃ over the zone, without and with spin–orbit coupling, each started from r²SCAN, in our DFT code (20 atoms): 191 s on 16 vCPUs (Intel Xeon).", "HSE06 band edges of Rb₂Se, at listed points and over the zone, in our DFT code (3 atoms): 12 s on 16 vCPUs (Intel Xeon)."]}